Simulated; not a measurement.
{"series": "Reactions with (CH3)2NNH2 in the gas: protolysis, by its H–CH3N(CH3)NH, at a precursor's F", "what_changes": "the precursor, which may be a fragment of one or the product of its earlier exchanges, and may never have been made", "about": "These values are gathered from the members' own records, and the series may have further members that aren't given here. A pair of members is compared in the methods that have both. The methods disagree on it if two put it in opposite orders, each by more than any stated margin, and it's otherwise too close to tell if one is within that margin. Signs are counted likewise. A percentage is null where the mean size is within the margin. Agreement between methods doesn't show that they're right.", "quantities": [{"quantity": "the reaction's enthalpy at 298 K, in kJ/mol", "methods_and_checks": ["Single points in def2-TZVPD in PySCF, on ωB97X-D3(BJ) structures (or in a few cases ωB97X-V's) that the learned potential OrbMol-v2 proposed, with harmonic thermal terms. Each is one reaction of free molecules in the gas, which was listed by rule, and the pair may react faster in another way. Against measurements on small molecules, ωB97M-V missed three of our five marks. Its reaction enthalpies are off by 7 kJ/mol on average (8%) in 27 cases with no transition metal, which passed, and by 20 (24%) in 14 with one, which missed. Its 16 rates of abstraction are off threefold on average, which passed. Its 12 other rates are off twentyfold, and their changes between like cases by 106%, which missed. The worst are its only two of transition metals: Ti(NMe2)4 with NH3 is ten million times too slow, for no known reason, and Fe(CO)4 with H2, which changes spin, 20,000 times too fast. Its 20 activation energies are off by 7 kJ/mol (42%), which missed. In that order CCSD(T), which lacks that Ti case, is off by 6%, 16%, elevenfold, eightfold and 21%. Four more cases have no calculated rate. Nearly all the rates are of silanes and germanes, and none is of Mo, W, Ru, Rh or Ir, nor of an exchange between centres, a silylation, an addition to an oxo or a transfer of O."], "members": [{"member": "AlF3 + (CH3)2NNH2 → Al(CH3N(CH3)NH)F2 + HF", "note": "Its own record has doubts.", "ωB97M-V": 54.2, "PW6B95-D3(BJ)": 53.0, "PBE0-D3(BJ)": 52.2, "r²SCAN-D4": 54.3}, {"member": "GaF3 + (CH3)2NNH2 → Ga(CH3N(CH3)NH)F2 + HF", "note": "Its own record has doubts.", "ωB97M-V": 25.3, "PW6B95-D3(BJ)": 25.9, "PBE0-D3(BJ)": 22.3, "r²SCAN-D4": 29.1}, {"member": "HfF4 + (CH3)2NNH2 → Hf(CH3N(CH3)NH)F3 + HF", "ωB97M-V": 49.5, "PW6B95-D3(BJ)": 48.7, "PBE0-D3(BJ)": 49.7, "r²SCAN-D4": 56.7}, {"member": "InF3 + (CH3)2NNH2 → In(CH3N(CH3)NH)F2 + HF", "note": "Its own record has doubts.", "ωB97M-V": 14.3, "PW6B95-D3(BJ)": 5.5, "PBE0-D3(BJ)": 3.9, "r²SCAN-D4": 3.1}, {"member": "IrF6 + (CH3)2NNH2 → Ir(CH3N(CH3)NH)F5 + HF (IrF6 as a quartet)", "note": "Its own record has doubts.", "ωB97M-V": -259.7, "PW6B95-D3(BJ)": -262.2, "PBE0-D3(BJ)": -246.5, "r²SCAN-D4": -207.6}, {"member": "MoF5 + (CH3)2NNH2 → Mo(CH3N(CH3)NH)F4 + HF", "note": "Its own record has doubts.", "ωB97M-V": -62.6, "PW6B95-D3(BJ)": -68.0, "PBE0-D3(BJ)": -65.5, "r²SCAN-D4": -56.4}, {"member": "MoF6 + (CH3)2NNH2 → Mo(CH3N(CH3)NH)F5 + HF", "ωB97M-V": -55.9, "PW6B95-D3(BJ)": -62.1, "PBE0-D3(BJ)": -53.2, "r²SCAN-D4": -38.7}, {"member": "MoO2F2 + (CH3)2NNH2 → MoO2(CH3N(CH3)NH)F + HF", "ωB97M-V": 5.5, "PW6B95-D3(BJ)": 1.7, "PBE0-D3(BJ)": 0.9, "r²SCAN-D4": 9.4}, {"member": "MoOF4 + (CH3)2NNH2 → MoO(CH3N(CH3)NH)F3 + HF", "note": "Its own record has doubts.", "ωB97M-V": -24.5, "PW6B95-D3(BJ)": -35.1, "PBE0-D3(BJ)": -31.3, "r²SCAN-D4": -19.4}, {"member": "NbF5 + (CH3)2NNH2 → Nb(CH3N(CH3)NH)F4 + HF", "note": "Its own record has doubts.", "ωB97M-V": 11.7, "PW6B95-D3(BJ)": 6.1, "PBE0-D3(BJ)": 8.4, "r²SCAN-D4": 18.4}, {"member": "PtF6 + (CH3)2NNH2 → Pt(CH3N(CH3)NH)F5 + HF (PtF6 as a triplet)", "note": "Its own record has doubts.", "ωB97M-V": -453.8, "PW6B95-D3(BJ)": -434.7, "PBE0-D3(BJ)": -413.1, "r²SCAN-D4": -357.1}, {"member": "ReF6 + (CH3)2NNH2 → Re(CH3N(CH3)NH)F5 + HF", "note": "Its own record has doubts.", "ωB97M-V": -101.7, "PW6B95-D3(BJ)": -105.6, "PBE0-D3(BJ)": -99.8, "r²SCAN-D4": -86.2}, {"member": "RhF6 + (CH3)2NNH2 → Rh(CH3N(CH3)NH)F5 + HF (RhF6 as a quartet)", "note": "Its own record has doubts.", "ωB97M-V": -424.6, "PW6B95-D3(BJ)": -401.1, "PBE0-D3(BJ)": -370.7, "r²SCAN-D4": -296.7}, {"member": "RuF5 + (CH3)2NNH2 → Ru(CH3N(CH3)NH)F4 + HF (RuF5 as a quartet)", "note": "Its own record has doubts.", "ωB97M-V": -203.2, "PW6B95-D3(BJ)": -208.7, "PBE0-D3(BJ)": -194.8, "r²SCAN-D4": -158.5}, {"member": "RuOF4 + (CH3)2NNH2 → RuO(CH3N(CH3)NH)F3 + HF", "note": "Its own record has doubts.", "ωB97M-V": -152.3, "PW6B95-D3(BJ)": -160.9, "PBE0-D3(BJ)": -156.2, "r²SCAN-D4": -131.3}, {"member": "SiF4 + (CH3)2NNH2 → SiF3NHN(CH3)2 + HF", "ωB97M-V": 62.9, "PW6B95-D3(BJ)": 64.6, "PBE0-D3(BJ)": 59.7, "r²SCAN-D4": 68.9}, {"member": "TaF5 + (CH3)2NNH2 → Ta(CH3N(CH3)NH)F4 + HF", "note": "Its own record has doubts.", "ωB97M-V": 16.3, "PW6B95-D3(BJ)": 11.9, "PBE0-D3(BJ)": 14.3, "r²SCAN-D4": 25.4}, {"member": "TiF4 + (CH3)2NNH2 → Ti(CH3N(CH3)NH)F3 + HF", "ωB97M-V": 35.6, "PW6B95-D3(BJ)": 30.0, "PBE0-D3(BJ)": 32.9, "r²SCAN-D4": 40.2}, {"member": "WF6 + (CH3)2NNH2 → W(CH3N(CH3)NH)F5 + HF", "ωB97M-V": -8.5, "PW6B95-D3(BJ)": -16.4, "PBE0-D3(BJ)": -11.5, "r²SCAN-D4": 0.0}, {"member": "WOF4 + (CH3)2NNH2 → WO(CH3N(CH3)NH)F3 + HF", "note": "Its own record has doubts.", "ωB97M-V": 2.2, "PW6B95-D3(BJ)": -7.3, "PBE0-D3(BJ)": -4.9, "r²SCAN-D4": 5.5}, {"member": "ZrF4 + (CH3)2NNH2 → Zr(CH3N(CH3)NH)F3 + HF", "ωB97M-V": 50.3, "PW6B95-D3(BJ)": 48.2, "PBE0-D3(BJ)": 49.0, "r²SCAN-D4": 56.5}], "agreement": {"margin": 4.0, "all methods": {"on_each_member's_sign": {"agree": 17, "disagree": 1, "too_close_to_tell": 3}, "on_each_pair's_order": {"agree": 200, "disagree": 1, "too_close_to_tell": 9}}, "PW6B95-D3(BJ) against ωB97M-V": {"on_each_member's_sign": {"agree": 19, "disagree": 0, "too_close_to_tell": 2}, "on_each_pair's_order": {"agree": 204, "disagree": 0, "too_close_to_tell": 6}, "mean_difference": -2.26, "mean_absolute_difference_as_percent_of_the_mean_size": 6.6, "mean_absolute_difference_in_changes_between_members_as_percent_of_their_mean_size": 5.2}, "PBE0-D3(BJ) against ωB97M-V": {"on_each_member's_sign": {"agree": 18, "disagree": 0, "too_close_to_tell": 3}, "on_each_pair's_order": {"agree": 203, "disagree": 0, "too_close_to_tell": 7}, "mean_difference": 3.09, "mean_absolute_difference_as_percent_of_the_mean_size": 8.5, "mean_absolute_difference_in_changes_between_members_as_percent_of_their_mean_size": 8.8}, "r²SCAN-D4 against ωB97M-V": {"on_each_member's_sign": {"agree": 18, "disagree": 0, "too_close_to_tell": 3}, "on_each_pair's_order": {"agree": 200, "disagree": 1, "too_close_to_tell": 9}, "mean_difference": 20.7, "mean_absolute_difference_as_percent_of_the_mean_size": 22.0, "mean_absolute_difference_in_changes_between_members_as_percent_of_their_mean_size": 19.6}}}, {"quantity": "the enthalpy of the fastest path's highest saddle over the free reactants at 298 K, in kJ/mol", "methods_and_checks": ["Single points in def2-TZVPD in PySCF, on ωB97X-D3(BJ) structures (or in a few cases ωB97X-V's) that the learned potential OrbMol-v2 proposed, with harmonic thermal terms. Each is one reaction of free molecules in the gas, which was listed by rule, and the pair may react faster in another way. Against measurements on small molecules, ωB97M-V missed three of our five marks. Its reaction enthalpies are off by 7 kJ/mol on average (8%) in 27 cases with no transition metal, which passed, and by 20 (24%) in 14 with one, which missed. Its 16 rates of abstraction are off threefold on average, which passed. Its 12 other rates are off twentyfold, and their changes between like cases by 106%, which missed. The worst are its only two of transition metals: Ti(NMe2)4 with NH3 is ten million times too slow, for no known reason, and Fe(CO)4 with H2, which changes spin, 20,000 times too fast. Its 20 activation energies are off by 7 kJ/mol (42%), which missed. In that order CCSD(T), which lacks that Ti case, is off by 6%, 16%, elevenfold, eightfold and 21%. Four more cases have no calculated rate. Nearly all the rates are of silanes and germanes, and none is of Mo, W, Ru, Rh or Ir, nor of an exchange between centres, a silylation, an addition to an oxo or a transfer of O."], "members": [{"member": "IrF6 + (CH3)2NNH2 → Ir(CH3N(CH3)NH)F5 + HF (IrF6 as a quartet)", "note": "Its own record has doubts.", "ωB97M-V": -91.5, "PW6B95-D3(BJ)": -85.0, "PBE0-D3(BJ)": -71.5, "r²SCAN-D4": -45.2}, {"member": "MoF5 + (CH3)2NNH2 → Mo(CH3N(CH3)NH)F4 + HF", "note": "Its own record has doubts.", "ωB97M-V": -67.7, "PW6B95-D3(BJ)": -71.4, "PBE0-D3(BJ)": -72.0, "r²SCAN-D4": -81.2}, {"member": "MoF6 + (CH3)2NNH2 → Mo(CH3N(CH3)NH)F5 + HF", "ωB97M-V": 27.2, "PW6B95-D3(BJ)": 16.8, "PBE0-D3(BJ)": 24.6, "r²SCAN-D4": 17.7}, {"member": "MoO2F2 + (CH3)2NNH2 → MoO2(CH3N(CH3)NH)F + HF", "ωB97M-V": -1.4, "PW6B95-D3(BJ)": -1.6, "PBE0-D3(BJ)": -6.7, "r²SCAN-D4": -10.4}, {"member": "MoOF4 + (CH3)2NNH2 → MoO(CH3N(CH3)NH)F3 + HF", "note": "Its own record has doubts.", "ωB97M-V": -27.1, "PW6B95-D3(BJ)": -31.8, "PBE0-D3(BJ)": -31.2, "r²SCAN-D4": -37.5}, {"member": "NbF5 + (CH3)2NNH2 → Nb(CH3N(CH3)NH)F4 + HF", "note": "Its own record has doubts.", "ωB97M-V": -2.5, "PW6B95-D3(BJ)": -4.5, "PBE0-D3(BJ)": -7.0, "r²SCAN-D4": -14.0}, {"member": "ReF6 + (CH3)2NNH2 → Re(CH3N(CH3)NH)F5 + HF", "note": "Its own record has doubts.", "ωB97M-V": -24.4, "PW6B95-D3(BJ)": -30.9, "PBE0-D3(BJ)": -24.6, "r²SCAN-D4": -29.3}, {"member": "RuF5 + (CH3)2NNH2 → Ru(CH3N(CH3)NH)F4 + HF (RuF5 as a quartet)", "note": "Its own record has doubts.", "ωB97M-V": -154.1, "PW6B95-D3(BJ)": -150.0, "PBE0-D3(BJ)": -142.4, "r²SCAN-D4": -142.5}, {"member": "RuOF4 + (CH3)2NNH2 → RuO(CH3N(CH3)NH)F3 + HF", "note": "Its own record has doubts.", "ωB97M-V": -72.3, "PW6B95-D3(BJ)": -86.2, "PBE0-D3(BJ)": -91.8, "r²SCAN-D4": -108.5}, {"member": "SiF4 + (CH3)2NNH2 → SiF3NHN(CH3)2 + HF", "ωB97M-V": 98.4, "PW6B95-D3(BJ)": 102.8, "PBE0-D3(BJ)": 92.2, "r²SCAN-D4": 91.1}, {"member": "TaF5 + (CH3)2NNH2 → Ta(CH3N(CH3)NH)F4 + HF", "note": "Its own record has doubts.", "ωB97M-V": -2.6, "PW6B95-D3(BJ)": -2.4, "PBE0-D3(BJ)": -4.7, "r²SCAN-D4": -10.2}, {"member": "TiF4 + (CH3)2NNH2 → Ti(CH3N(CH3)NH)F3 + HF", "ωB97M-V": 22.5, "PW6B95-D3(BJ)": 21.5, "PBE0-D3(BJ)": 19.3, "r²SCAN-D4": 13.9}, {"member": "WF6 + (CH3)2NNH2 → W(CH3N(CH3)NH)F5 + HF", "ωB97M-V": 63.5, "PW6B95-D3(BJ)": 55.8, "PBE0-D3(BJ)": 59.5, "r²SCAN-D4": 52.0}, {"member": "WOF4 + (CH3)2NNH2 → WO(CH3N(CH3)NH)F3 + HF", "note": "Its own record has doubts.", "ωB97M-V": -16.8, "PW6B95-D3(BJ)": -19.4, "PBE0-D3(BJ)": -20.3, "r²SCAN-D4": -25.1}], "agreement": {"margin": 4.0, "all methods": {"on_each_member's_sign": {"agree": 11, "disagree": 0, "too_close_to_tell": 3}, "on_each_pair's_order": {"agree": 84, "disagree": 3, "too_close_to_tell": 4}}, "PW6B95-D3(BJ) against ωB97M-V": {"on_each_member's_sign": {"agree": 11, "disagree": 0, "too_close_to_tell": 3}, "on_each_pair's_order": {"agree": 85, "disagree": 1, "too_close_to_tell": 5}, "mean_difference": -2.68, "mean_absolute_difference_as_percent_of_the_mean_size": 10.1, "mean_absolute_difference_in_changes_between_members_as_percent_of_their_mean_size": 9.1}, "PBE0-D3(BJ) against ωB97M-V": {"on_each_member's_sign": {"agree": 11, "disagree": 0, "too_close_to_tell": 3}, "on_each_pair's_order": {"agree": 85, "disagree": 1, "too_close_to_tell": 5}, "mean_difference": -1.99, "mean_absolute_difference_as_percent_of_the_mean_size": 13.6, "mean_absolute_difference_in_changes_between_members_as_percent_of_their_mean_size": 11.7}, "r²SCAN-D4 against ωB97M-V": {"on_each_member's_sign": {"agree": 11, "disagree": 0, "too_close_to_tell": 3}, "on_each_pair's_order": {"agree": 84, "disagree": 2, "too_close_to_tell": 5}, "mean_difference": -5.74, "mean_absolute_difference_as_percent_of_the_mean_size": 29.2, "mean_absolute_difference_in_changes_between_members_as_percent_of_their_mean_size": 21.6}}}]}